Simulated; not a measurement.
{"material": "P6₃/mmc WSe₂(0001) on P6₃/mmc AgCoO₂(0001)", "family": "junctions of semiconductors and insulators", "design": {"substrate": "AgCoO2", "film": "WSe2", "fit": 1}, "method": "One abrupt interface between two stoichiometric slabs in vacuum, at 0 K, with the film strained to the substrate. Indices are on the axes of each space group's standard setting. Each crystal was relaxed beforehand in r²SCAN+rVV10 in VASP. The learned potential PET-MAD ranked its faces and endings, and with D3 chose the arrangement, and but for magnetic metals and some other magnets set the film's thinning and inner displacements and each slab's far face, which DFT holds as they are. r²SCAN+rVV10 in our DFT code (PAW, 480 eV, dipole correction) relaxed up to 6 Å on each side of the interface, and the same atoms of each slab alone, for up to three pairs of endings. The values are those of the pair with the highest work of separation less the cost of its two cuts, which is the potential's less what the bare slabs gain in DFT. Band edges are those of the unstrained bulk crystals in HSE06, plus any spin–orbit shift from r²SCAN in VASP, lined up by the atoms' potentials in each slab's middle, and followed to the interface along any field there.", "check_against_measurements": {"summary": "The valence offsets were compared with published measurements on 103 pairs, whatever face was measured, and the conduction offsets on 40, many of them derived from measured gaps. They were 0.91 and 0.93 eV off (root mean square). Half of the valence offsets were within 0.38 eV, but 19 missed by over 1 eV, and the worst by 3.9 eV. Sorted afterwards, those with a face that is said to be made neutral by a partly filled plane, or with a warning of a field, did no better than predicting no change, and those with a gap of over 6 eV were about 1.2 eV off. The work and the dipole are unchecked. About a fifth of the library was added after this comparison: most of its magnets, ordered alloys and semimetals, every crystal of over 24 atoms, and those with Pr, Nd or a noble gas.", "properties": {"valence offset": {"bar": "missed, with a mean error in a change of 0.92 eV, against a bar of 0.35 and 1.76 for predicting no change", "least_change_taken_as_resolved": "0.95 eV"}, "conduction offset": {"bar": "missed, with a mean error in a change of 0.70 eV, against a bar of 0.35 and 1.42 for predicting no change", "least_change_taken_as_resolved": "0.95 eV"}}}, "warnings": ["Nothing tests how far the two crystals would react in time, or whether this interface could be grown. Other faces, endings or oxygen contents can give very different values."], "caution": "Some of these results are doubtful; see the notes after them.", "substrate": {"formula": "AgCoO2", "space_group": "P6_3/mmc", "lattice_lengths_A": [2.853, 2.853, 12.242], "face": "(0001)", "cells_in_the_ending": 2, "outer_planes_before_relaxing": "Ag, O₂ at 2.1 Å", "on_the_relaxed_bare_face": "each element's outermost atom lies at a depth of 0.0 Å for Ag, 1.7 Å for O and 2.7 Å for Co", "hse06_gap_eV": 2.8, "r2scan_rvv10_gap_without_spin_orbit_coupling_eV": 1.12, "spin_orbit_coupling_included": true, "bare_ionisation_energy_eV": 5.26, "bare_electron_affinity_eV": 2.47}, "film": {"formula": "WSe2", "space_group": "P6_3/mmc", "lattice_lengths_A": [3.299, 3.299, 13.083], "face": "(0001)", "cells_in_the_ending": 1, "outer_planes_before_relaxing": "Se, W at 1.7 Å", "on_the_relaxed_bare_face": "each element's outermost atom lies at a depth of 0.0 Å for Se and 1.7 Å for W", "note": "The lattice lengths are the unstrained crystal's, and the bare levels the strained film's.", "hse06_gap_eV": 1.42, "r2scan_rvv10_gap_without_spin_orbit_coupling_eV": 1.12, "spin_orbit_coupling_included": true, "bare_ionisation_energy_eV": 5.11, "bare_electron_affinity_eV": 3.69}, "fit": "3 cells of WSe₂(0001) on 4 of AgCoO₂(0001), with [01-10] along [1-210], in 28.2 Å² and 100 atoms; the film is strained by −0.1% and −0.1% in the plane and +0.4% along its normal", "values": {"valence_offset_eV": 0.17, "conduction_offset_eV": -1.21, "work_of_separation_J_per_m2": 0.92, "shortest_distance_across_A": 2.43, "interface_dipole_eV": 0.01, "alignment": "straddling (type I), with the lower conduction edge in WSe₂ and the higher valence edge in WSe₂"}, "standard_errors": {}, "definitions": {"valence_offset_eV": "The film's valence edge less the substrate's.", "conduction_offset_eV": "The film's conduction edge less the substrate's.", "work_of_separation_J_per_m2": "The energy to part the interface into two relaxed slabs, with the film still strained.", "shortest_distance_across_A": "The shortest distance between an atom of the substrate and one of the film.", "interface_dipole_eV": "How far joining raises the film's levels against the substrate's, from where a common vacuum level puts them."}, "search": ["the learned potential PET-MAD, with D3's dispersion, relaxed 32 placings, and has a work of separation of 1.12 J/m² for this one", "AgCoO₂(0001) is made neutral by a partly filled outer plane, and ends, before relaxing and in 2 cells of its face, in Ag, O₂ at 2.1 Å", "WSe₂ ends, before relaxing and in one cell of its face, in Se, W at 1.7 Å"], "other_endings": [], "bonding": "shortest distance across 2.43 Å (Se–Ag, the film's atom first); contacts within 1.17 times their covalent radii and 0.7 Å of both atoms' shortest: Se–Ag 7.1 per nm² at 2.43–2.57 Å", "structure": {"cell_A": [[2.853, 4.941, 0.0], [-5.706, 0.0, 0.0], [0.0, 0.0, 64.0]], "symbols": "Ag O O Co Co O O Ag Ag O O Co Co O O Ag Ag O O Co Co O O Ag Ag O O Co Co O O Ag Ag O O Co Co O O Ag Ag O O Co Co O O Ag Ag O O Co Co O O Ag Ag O O Co Co O O Ag Se W Se Se W Se Se W Se Se W Se Se W Se Se W Se Se W Se Se W Se Se W Se Se W Se Se W Se Se W Se", "substrate_atoms": 64, "positions_from_the_learned_potential_A": [[-4.27, 0.67, 7.28], [-1.43, 4.15, 9.01], [-2.85, 1.62, 8.96], [-2.85, 0.0, 9.96], [-1.43, 2.48, 9.91], [-1.43, 0.84, 10.88], [-2.85, 3.28, 10.87], [-1.43, 0.82, 12.98], [-2.85, 3.29, 12.98], [-1.43, 0.82, 15.08], [-2.85, 3.29, 15.08], [-2.85, 0.0, 16.04], [-1.43, 2.47, 16.04], [-1.43, 4.12, 17.0], [-2.85, 1.65, 17.0], [-1.43, 4.12, 19.1], [-2.85, 1.65, 19.1], [-1.43, 4.12, 21.2], [-2.85, 1.65, 21.2], [-2.85, 0.0, 22.16], [-1.43, 2.47, 22.16], [-1.43, 0.82, 23.12], [-2.85, 3.29, 23.12], [-1.43, 0.82, 25.22], [-2.85, 3.29, 25.22], [-1.45, 0.83, 27.31], [-2.86, 3.29, 27.29], [-2.86, 0.01, 28.3], [-1.45, 2.48, 28.26], [-1.46, 4.11, 29.22], [-2.87, 1.68, 29.22], [-2.92, 3.33, 30.98], [-1.42, 0.67, 7.28], [1.43, 4.15, 9.01], [-0.0, 1.62, 8.96], [-0.0, 0.0, 9.96], [1.43, 2.48, 9.91], [-4.28, 0.84, 10.88], [-0.0, 3.28, 10.87], [-4.28, 0.82, 12.98], [-0.0, 3.29, 12.98], [-4.28, 0.82, 15.08], [-0.0, 3.29, 15.08], [0.0, 0.0, 16.04], [1.43, 2.47, 16.04], [1.43, 4.12, 17.0], [-0.0, 1.65, 17.0], [1.43, 4.12, 19.1], [-0.0, 1.65, 19.1], [1.43, 4.12, 21.2], [-0.0, 1.65, 21.2], [0.0, 0.0, 22.16], [1.43, 2.47, 22.16], [-4.28, 0.82, 23.12], [-0.0, 3.29, 23.12], [-4.28, 0.82, 25.22], [-0.0, 3.29, 25.22], [-4.27, 0.82, 27.3], [-0.01, 3.31, 27.31], [2.84, 4.94, 28.24], [1.42, 2.48, 28.24], [1.45, 4.1, 29.22], [-0.0, 1.65, 29.18], [0.34, 1.45, 31.17], [-1.53, 1.36, 56.72], [0.37, 1.36, 55.05], [-1.53, 1.36, 53.39], [0.37, 1.36, 50.08], [-1.53, 1.36, 48.41], [0.37, 1.36, 46.74], [-1.53, 1.36, 43.5], [0.37, 1.36, 41.83], [-1.53, 1.36, 40.17], [0.41, 1.39, 36.84], [-1.52, 1.38, 35.19], [0.41, 1.39, 33.6], [-1.53, 4.65, 56.72], [0.37, 4.65, 55.05], [-1.53, 4.65, 53.39], [0.37, 4.65, 50.08], [-1.53, 4.65, 48.41], [0.37, 4.65, 46.74], [-1.53, 4.66, 43.5], [0.37, 4.66, 41.83], [-1.53, 4.66, 40.17], [0.41, 4.68, 36.87], [-1.48, 4.66, 35.19], [0.41, 4.68, 33.51], [1.32, 3.0, 56.72], [-2.48, 3.0, 55.05], [1.32, 3.0, 53.39], [-2.48, 3.01, 50.08], [1.32, 3.01, 48.41], [-2.48, 3.01, 46.74], [1.32, 3.01, 43.5], [-2.48, 3.01, 41.83], [1.32, 3.01, 40.17], [-2.44, 3.03, 36.87], [1.37, 3.06, 35.19], [-2.45, 3.04, 33.52]], "relaxed_positions_A": [[-4.27, 0.67, 7.28], [-1.43, 4.15, 9.01], [-2.85, 1.62, 8.96], [-2.85, 0.0, 9.96], [-1.43, 2.48, 9.91], [-1.43, 0.84, 10.88], [-2.85, 3.28, 10.87], [-1.43, 0.82, 12.98], [-2.85, 3.29, 12.98], [-1.43, 0.82, 15.08], [-2.85, 3.29, 15.08], [-2.85, 0.0, 16.04], [-1.43, 2.47, 16.04], [-1.43, 4.12, 17.0], [-2.85, 1.65, 17.0], [-1.43, 4.12, 19.1], [-2.85, 1.65, 19.1], [-1.43, 4.12, 21.2], [-2.85, 1.65, 21.2], [-2.85, 0.0, 22.16], [-1.43, 2.47, 22.16], [-1.43, 0.82, 23.12], [-2.85, 3.29, 23.12], [-1.43, 0.82, 25.22], [-2.85, 3.29, 25.22], [-1.45, 0.83, 27.33], [-2.86, 3.3, 27.31], [-2.86, 0.01, 28.33], [-1.45, 2.48, 28.28], [-1.47, 4.12, 29.25], [-2.88, 1.68, 29.25], [-2.84, 3.29, 30.97], [-1.42, 0.67, 7.28], [1.43, 4.15, 9.01], [-0.0, 1.62, 8.96], [-0.0, 0.0, 9.96], [1.43, 2.48, 9.91], [-4.28, 0.84, 10.88], [-0.0, 3.28, 10.87], [-4.28, 0.82, 12.98], [0.0, 3.29, 12.98], [-4.28, 0.82, 15.08], [0.0, 3.29, 15.08], [0.0, 0.0, 16.04], [1.43, 2.47, 16.04], [1.43, 4.12, 17.0], [0.0, 1.65, 17.0], [1.43, 4.12, 19.1], [0.0, 1.65, 19.1], [1.43, 4.12, 21.2], [0.0, 1.65, 21.2], [0.0, 0.0, 22.16], [1.43, 2.47, 22.16], [-4.28, 0.82, 23.12], [0.0, 3.29, 23.12], [-4.28, 0.82, 25.22], [0.0, 3.29, 25.22], [-4.27, 0.82, 27.32], [-0.01, 3.32, 27.33], [2.84, 4.94, 28.26], [1.43, 2.48, 28.26], [1.45, 4.1, 29.24], [-0.0, 1.65, 29.18], [0.44, 1.37, 31.16], [-1.5, 1.38, 56.67], [0.4, 1.38, 55.01], [-1.51, 1.38, 53.34], [0.4, 1.38, 50.03], [-1.51, 1.38, 48.36], [0.4, 1.38, 46.69], [-1.5, 1.39, 43.46], [0.4, 1.39, 41.79], [-1.5, 1.39, 40.12], [0.4, 1.39, 36.83], [-1.55, 1.38, 35.19], [0.41, 1.39, 33.59], [-1.5, 4.67, 56.67], [0.4, 4.67, 55.01], [-1.51, 4.67, 53.34], [0.4, 4.68, 50.03], [-1.51, 4.68, 48.36], [0.4, 4.68, 46.69], [-1.5, 4.68, 43.46], [0.4, 4.68, 41.79], [-1.5, 4.68, 40.12], [0.4, 4.69, 36.88], [-1.48, 4.65, 35.19], [0.4, 4.68, 33.49], [1.35, 3.03, 56.67], [-2.46, 3.03, 55.01], [1.35, 3.03, 53.34], [-2.46, 3.03, 50.03], [1.35, 3.03, 48.36], [-2.46, 3.03, 46.69], [1.35, 3.03, 43.46], [-2.45, 3.03, 41.79], [1.35, 3.03, 40.12], [-2.46, 3.03, 36.87], [1.36, 3.07, 35.2], [-2.47, 3.04, 33.5]], "largest_force_eV_per_A": 0.018}, "notes_on_the_results": {"warnings": ["Alone, the slab of AgCoO₂ has states deep in its gap, as a face that isn't fully reconstructed does. Its bare levels, the dipole and the work may therefore be far from a real surface's, and so may the line-up where the crystals hardly bond.", "The joined cell has rearranged, moving an atom of Ag in AgCoO₂ by 1.7 Å, and another search could end elsewhere.", "Alone, the slab of AgCoO₂ has rearranged, moving an atom of Ag by 1.8 Å, much as in the joined cell. Its bare levels are that slab's, and the work is measured against it."]}, "run_times": ["structure search with the learned potential PET-MAD and D3 (100 atoms): 235 s on 16 vCPUs (AMD EPYC).", "r²SCAN+rVV10 potentials and edges of a bulk crystal in our DFT code, 2 runs (6 to 8 atoms): 4 to 6 s each on 16 vCPUs (AMD EPYC).", "HSE06 band edges of a bulk crystal in our DFT code, 2 runs (6 to 8 atoms): 9 to 15 s each on 16 vCPUs (AMD EPYC).", "r²SCAN+rVV10 relaxation of a slab in our DFT code, 3 runs (36 to 100 atoms): 50 to 628 s each on 16 vCPUs (AMD EPYC, Intel Xeon).", "r²SCAN+rVV10 single point of a slab in our DFT code, 3 runs (36 to 100 atoms): 19 to 237 s each on 16 vCPUs (AMD EPYC)."]}